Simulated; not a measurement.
{"formula": "Ba8CaB6N12", "space_group": "Pm-3m", "property": "infrared spectrum", "method": {"name": "r²SCAN, from the harmonic vibrations at Γ and the Born charges", "program": "dft", "known_error": "In our tests of r²SCAN on 200 measured infrared and Raman lines of 41 crystals, half of the frequencies were within 1.6% and nine in ten within 7%, soft ones worst, but no intensity was compared with a measurement."}, "notes": ["Only a few kinds of bond are examined in naming a mode's motion, so it may also stretch others.", "The lines are at their harmonic, transverse frequencies, and a negative one is imaginary. Stability away from Γ wasn't calculated. Intensities are areas, averaged over directions and for a mole of the formula as it's written. A relative one has the largest as 100, and is null where symmetry forbids the line. Only the main shares of the kinetic energy are given.", "The remaining notes are on the crystal's structure and ground state.", "The gap in r²SCAN is typically 20 to 30% too narrow, by our tests."], "caution": "Some of these results are doubtful; see the notes after them.", "values": {"infrared_active_lines": 10, "strongest_line_cm-1": 1615, "its_intensity_km_per_mol": 9634, "total_intensity_km_per_mol": 24617, "highest_polar_longitudinal_frequency_cm-1": 1739, "lines": [{"frequency_cm-1": -15, "symmetry": "T1g", "relative_intensity": null, "raman_active": false, "kinetic_energy": "Ba 90%"}, {"frequency_cm-1": 52, "symmetry": "Eu", "relative_intensity": null, "raman_active": false, "kinetic_energy": "Ba 100%"}, {"frequency_cm-1": 65, "symmetry": "A2u", "relative_intensity": null, "raman_active": false, "kinetic_energy": "Ba 100%"}, {"frequency_cm-1": 67, "symmetry": "T2g", "relative_intensity": null, "raman_active": true, "kinetic_energy": "Ba 100%"}, {"frequency_cm-1": 92, "symmetry": "T2u", "relative_intensity": null, "raman_active": false, "kinetic_energy": "Ba 90%"}, {"frequency_cm-1": 96, "symmetry": "T1u", "relative_intensity": 2, "raman_active": false, "kinetic_energy": "Ba 71%, Ca 22%"}, {"frequency_cm-1": 100, "symmetry": "T2g", "relative_intensity": null, "raman_active": true, "kinetic_energy": "Ba 97%"}, {"frequency_cm-1": 132, "symmetry": "T1u", "relative_intensity": 48, "raman_active": false, "kinetic_energy": "N 66%, B 23%", "motion": "shifts BN₂ groups"}, {"frequency_cm-1": 140, "symmetry": "Eg", "relative_intensity": null, "raman_active": true, "kinetic_energy": "Ba 100%"}, {"frequency_cm-1": 159, "symmetry": "A1g", "relative_intensity": null, "raman_active": true, "kinetic_energy": "Ba 100%"}, {"frequency_cm-1": 160, "symmetry": "T1u", "relative_intensity": 4, "raman_active": false, "kinetic_energy": "Ca 44%, Ba 29%, N 21%"}, {"frequency_cm-1": 171, "symmetry": "T1u", "relative_intensity": 4, "raman_active": false, "kinetic_energy": "N 69%, B 26%", "motion": "shifts BN₂ groups"}, {"frequency_cm-1": 180, "symmetry": "T1g", "relative_intensity": null, "raman_active": false, "kinetic_energy": "N 92%", "motion": "turns BN₂ groups"}, {"frequency_cm-1": 188, "symmetry": "T2u", "relative_intensity": null, "raman_active": false, "kinetic_energy": "N 71%, B 24%", "motion": "shifts BN₂ groups"}, {"frequency_cm-1": 205, "symmetry": "T2g", "relative_intensity": null, "raman_active": true, "kinetic_energy": "N 97%", "motion": "turns BN₂ groups"}, {"frequency_cm-1": 205, "symmetry": "T1u", "relative_intensity": 44, "raman_active": false, "kinetic_energy": "N 50%, Ca 28%, B 18%", "motion": "shifts BN₂ groups"}, {"frequency_cm-1": 233, "symmetry": "T2u", "relative_intensity": null, "raman_active": false, "kinetic_energy": "N 71%, B 25%", "motion": "shifts BN₂ groups"}, {"frequency_cm-1": 234, "symmetry": "T1g", "relative_intensity": null, "raman_active": false, "kinetic_energy": "N 99%", "motion": "turns BN₂ groups"}, {"frequency_cm-1": 307, "symmetry": "T1u", "relative_intensity": 2, "raman_active": false, "kinetic_energy": "N 65%, B 32%", "motion": "shifts BN₂ groups"}, {"frequency_cm-1": 322, "symmetry": "T2g", "relative_intensity": null, "raman_active": true, "kinetic_energy": "N 99%", "motion": "turns BN₂ groups"}, {"frequency_cm-1": 601, "symmetry": "T2u", "relative_intensity": null, "raman_active": false, "kinetic_energy": "B 74%, N 26%", "motion": "bends BN₂ groups"}, {"frequency_cm-1": 601, "symmetry": "T1u", "relative_intensity": 6, "raman_active": false, "kinetic_energy": "B 75%, N 25%", "motion": "bends BN₂ groups"}, {"frequency_cm-1": 605, "symmetry": "T2u", "relative_intensity": null, "raman_active": false, "kinetic_energy": "B 73%, N 27%", "motion": "bends BN₂ groups"}, {"frequency_cm-1": 610, "symmetry": "T1u", "relative_intensity": 0, "raman_active": false, "kinetic_energy": "B 68%, N 32%", "motion": "bends BN₂ groups"}, {"frequency_cm-1": 1014, "symmetry": "Eg", "relative_intensity": null, "raman_active": true, "kinetic_energy": "N 100%", "motion": "stretches B–N symmetrically"}, {"frequency_cm-1": 1023, "symmetry": "A1g", "relative_intensity": null, "raman_active": true, "kinetic_energy": "N 100%", "motion": "stretches B–N symmetrically"}, {"frequency_cm-1": 1056, "symmetry": "Eg", "relative_intensity": null, "raman_active": true, "kinetic_energy": "N 100%", "motion": "stretches B–N symmetrically"}, {"frequency_cm-1": 1058, "symmetry": "A1g", "relative_intensity": null, "raman_active": true, "kinetic_energy": "N 100%", "motion": "stretches B–N symmetrically"}, {"frequency_cm-1": 1615, "symmetry": "T1u", "relative_intensity": 100, "raman_active": false, "kinetic_energy": "B 73%, N 27%", "motion": "stretches B–N antisymmetrically"}, {"frequency_cm-1": 1726, "symmetry": "T1u", "relative_intensity": 45, "raman_active": false, "kinetic_energy": "B 72%, N 28%", "motion": "stretches B–N antisymmetrically"}]}, "structure": {"cell": {"a": 7.914}, "sites": [["Ba", "8g", 0.2613, 0.2613, 0.2613], ["Ca", "1a", 0, 0, 0], ["B", "3c", 0, 0.5, 0.5], ["B", "3d", 0.5, 0, 0], ["N", "6e", 0.3286, 0, 0], ["N", "6f", 0.1691, 0.5, 0.5]], "relaxed_in": "r²SCAN", "starting_structure": "a guess, made by putting other elements into another crystal's structure, and relaxing or resizing it with learned potentials"}, "ground_state": {"method": "r²SCAN", "program": "dft", "energy_above_hull_meV_per_atom": 3, "magnetic_order": "none"}, "notes_on_the_results": {"notes": ["By symmetry, the optical modes are 3A1g + 3Eg + 4T2g, seen in Raman spectra alone; 10T1u, seen in infrared spectra alone; and A2u + Eu + 3T1g + 5T2u, seen in neither.", "The Born charges, as means over directions and each element's atoms, are 2.69 for Ba, 2.99 for Ca, 0.79 for B and −2.44 for N. A line's dipole needn't follow from the mean Born charges, since their principal values run from −0.53 to 3.51 for B and from −3.69 to −1.88 for N. A flat surface's strongest phonon polariton, at which the permittivity is −1, lies at 1634 cm⁻¹.", "The lowest vibration at Γ, at 15i cm⁻¹, is too near zero to tell whether the crystal would distort."]}, "run_times": {"this_property": ["r²SCAN DFPT Γ-point phonons, permittivity and Born charges with their ground state (27 atoms, 32 k-points, further k-points of its own for the field's response): 52 s on 16 vCPUs (AMD EPYC)."]}}